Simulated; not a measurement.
{"series": "Adsorption of N2H4 on rutile TiO₂(110)", "what_changes": "how the surface is ended", "about": "These values are gathered from the members' own records, and the series may have further members that aren't given here. A pair of members is compared in the methods that have both. The methods disagree on it if two put it in opposite orders, each by more than any stated margin, and it's otherwise too close to tell if one is within that margin. Signs are counted likewise. A percentage is null where the mean size is within the margin. Agreement between methods doesn't show that they're right.", "quantities": [{"quantity": "adsorption energy, in eV", "methods_and_checks": ["Plane-wave PAW DFT, with one adsorbate in a periodic slab's cell. A learned potential proposed the poses, r²SCAN+rVV10 relaxed the best, and the other functionals took its lowest structure, which they relaxed again on metals and left as it was elsewhere, so another form may be lower in them. Each value is for the lowest structure found in which the adsorbate stays whole, counted from the clean slab and the free adsorbate, and is negative for binding. A member that reacted in every start, or in effect in its lowest structure, is missing. Reactions weren't searched for and no barrier was calculated, so a member with no remark on a lower product may be only metastable too. Members can also differ in their cell, as each one's coverage shows, and unlike surfaces in their slab's thickness and in how fully they're ended."], "members": [{"member": "bare rutile TiO₂(110)", "note": "0.9 per nm²; N bonded to the surface's Ti at 2.35 Å, hydrogen-bonded", "r²SCAN+rVV10": -1.98, "rev-vdW-DF2": -1.79, "RPBE-D3": -1.67, "HSE06-D3": -1.93, "ωB97M-V": -1.97}, {"member": "chlorinated rutile TiO₂(110), with 2.6 terminal Cl and 2.6 bridging Cl per nm²", "note": "0.9 per nm²; N bonded to the surface's Ti at 2.31 Å, hydrogen-bonded; its class is unchecked against measurements", "r²SCAN+rVV10": -2.27, "rev-vdW-DF2": -2.02, "RPBE-D3": -1.91, "HSE06-D3": -2.23, "ωB97M-V": -2.29}, {"member": "fluorinated rutile TiO₂(110), with 5.2 terminal F and 5.2 bridging F per nm²", "note": "0.9 per nm²; N bonded to the surface's Ti at 2.22 Å, hydrogen-bonded; counted from a metastable form of the clean slab; its class is unchecked against measurements", "r²SCAN+rVV10": -1.25, "rev-vdW-DF2": -1.09, "RPBE-D3": -1.0, "HSE06-D3": -1.12, "ωB97M-V": -1.04}], "agreement": {"margin": 0.05, "all methods": {"on_each_member's_sign": {"agree": 3, "disagree": 0}, "on_each_pair's_order": {"agree": 3, "disagree": 0}}, "rev-vdW-DF2 against r²SCAN+rVV10": {"on_each_member's_sign": {"agree": 3, "disagree": 0}, "on_each_pair's_order": {"agree": 3, "disagree": 0}, "mean_difference": 0.2, "mean_absolute_difference_as_percent_of_the_mean_size": 10.9, "mean_absolute_difference_in_changes_between_members_as_percent_of_their_mean_size": 8.8}, "RPBE-D3 against r²SCAN+rVV10": {"on_each_member's_sign": {"agree": 3, "disagree": 0}, "on_each_pair's_order": {"agree": 3, "disagree": 0}, "mean_difference": 0.307, "mean_absolute_difference_as_percent_of_the_mean_size": 16.7, "mean_absolute_difference_in_changes_between_members_as_percent_of_their_mean_size": 10.8}, "HSE06-D3 against r²SCAN+rVV10": {"on_each_member's_sign": {"agree": 3, "disagree": 0}, "on_each_pair's_order": {"agree": 3, "disagree": 0}, "mean_difference": 0.0733, "mean_absolute_difference_as_percent_of_the_mean_size": 4.0, "mean_absolute_difference_in_changes_between_members_as_percent_of_their_mean_size": 8.8}, "ωB97M-V against r²SCAN+rVV10": {"on_each_member's_sign": {"agree": 3, "disagree": 0}, "on_each_pair's_order": {"agree": 3, "disagree": 0}, "mean_difference": 0.0667, "mean_absolute_difference_as_percent_of_the_mean_size": 4.4, "mean_absolute_difference_in_changes_between_members_as_percent_of_their_mean_size": 22.5}}}]}